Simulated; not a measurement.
{"material": "P6₃/mmc WSe₂(0001) on P-3m1 MgBr₂(0001)", "family": "junctions of semiconductors and insulators", "design": {"substrate": "MgBr2", "film": "WSe2", "fit": 1}, "method": "One abrupt interface between two stoichiometric slabs in vacuum, at 0 K, with the film strained to the substrate. Indices are on the axes of each space group's standard setting. Each crystal was relaxed beforehand in r²SCAN+rVV10 in VASP. The learned potential PET-MAD ranked its faces and endings, and with D3 chose the arrangement, and but for magnetic metals and some other magnets set the film's thinning and inner displacements and each slab's far face, which DFT holds as they are. r²SCAN+rVV10 in our DFT code (PAW, 480 eV, dipole correction) relaxed up to 6 Å on each side of the interface, and the same atoms of each slab alone, for up to three pairs of endings. The values are those of the pair with the highest work of separation less the cost of its two cuts, which is the potential's less what the bare slabs gain in DFT. Band edges are those of the unstrained bulk crystals in HSE06, plus any spin–orbit shift from r²SCAN in VASP, lined up by the atoms' potentials in each slab's middle, and followed to the interface along any field there.", "check_against_measurements": {"summary": "The valence offsets were compared with published measurements on 103 pairs, whatever face was measured, and the conduction offsets on 40, many of them derived from measured gaps. They were 0.91 and 0.93 eV off (root mean square). Half of the valence offsets were within 0.38 eV, but 19 missed by over 1 eV, and the worst by 3.9 eV. Sorted afterwards, those with a face that is said to be made neutral by a partly filled plane, or with a warning of a field, did no better than predicting no change, and those with a gap of over 6 eV were about 1.2 eV off. The work and the dipole are unchecked. About a fifth of the library was added after this comparison: most of its magnets, ordered alloys and semimetals, every crystal of over 24 atoms, and those with Pr, Nd or a noble gas.", "properties": {"valence offset": {"bar": "missed, with a mean error in a change of 0.92 eV, against a bar of 0.35 and 1.76 for predicting no change", "least_change_taken_as_resolved": "0.95 eV"}, "conduction offset": {"bar": "missed, with a mean error in a change of 0.70 eV, against a bar of 0.35 and 1.42 for predicting no change", "least_change_taken_as_resolved": "0.95 eV"}}}, "warnings": ["Nothing tests how far the two crystals would react in time, or whether this interface could be grown. Other faces, endings or oxygen contents can give very different values."], "substrate": {"formula": "MgBr2", "space_group": "P-3m1", "lattice_lengths_A": [3.824, 3.824, 6.25], "face": "(0001)", "cells_in_the_ending": 1, "outer_planes_before_relaxing": "Br, Mg at 1.5 Å, Br at 3.0 Å", "on_the_relaxed_bare_face": "each element's outermost atom lies at a depth of 0.0 Å for Br and 1.5 Å for Mg", "hse06_gap_eV": 5.46, "r2scan_rvv10_gap_without_spin_orbit_coupling_eV": 5.14, "spin_orbit_coupling_included": true, "bare_ionisation_energy_eV": 7.86, "bare_electron_affinity_eV": 2.4}, "film": {"formula": "WSe2", "space_group": "P6_3/mmc", "lattice_lengths_A": [3.299, 3.299, 13.083], "face": "(0001)", "cells_in_the_ending": 1, "outer_planes_before_relaxing": "Se, W at 1.7 Å", "on_the_relaxed_bare_face": "each element's outermost atom lies at a depth of 0.0 Å for Se and 1.7 Å for W", "note": "The lattice lengths are the unstrained crystal's, and the bare levels the strained film's.", "hse06_gap_eV": 1.42, "r2scan_rvv10_gap_without_spin_orbit_coupling_eV": 1.12, "spin_orbit_coupling_included": true, "bare_ionisation_energy_eV": 5.13, "bare_electron_affinity_eV": 3.72}, "fit": "4 cells of WSe₂(0001) on 3 of MgBr₂(0001), with [2-1-10] along [1-100], in 38.0 Å² and 75 atoms; the film is strained by +0.4% and +0.4% in the plane and +0.1% along its normal", "values": {"valence_offset_eV": 2.81, "conduction_offset_eV": -1.23, "work_of_separation_J_per_m2": 0.22, "shortest_distance_across_A": 3.65, "interface_dipole_eV": 0.09, "alignment": "straddling (type I), with the lower conduction edge in WSe₂ and the higher valence edge in WSe₂"}, "standard_errors": {}, "definitions": {"valence_offset_eV": "The film's valence edge less the substrate's.", "conduction_offset_eV": "The film's conduction edge less the substrate's.", "work_of_separation_J_per_m2": "The energy to part the interface into two relaxed slabs, with the film still strained.", "shortest_distance_across_A": "The shortest distance between an atom of the substrate and one of the film.", "interface_dipole_eV": "How far joining raises the film's levels against the substrate's, from where a common vacuum level puts them."}, "search": ["the learned potential PET-MAD, with D3's dispersion, relaxed 32 placings, and has a work of separation of 0.26 J/m² for this one", "MgBr₂ ends, before relaxing and in one cell of its face, in Br, Mg at 1.5 Å, Br at 3.0 Å", "WSe₂ ends, before relaxing and in one cell of its face, in Se, W at 1.7 Å"], "other_endings": [], "bonding": "shortest distance across 3.65 Å (Se–Br, the film's atom first); contacts within 1.17 times their covalent radii and 0.7 Å of both atoms' shortest: none", "structure": {"cell_A": [[0.0, 6.623, 0.0], [-5.735, -3.311, 0.0], [0.0, 0.0, 56.0]], "symbols": "Br Mg Br Br Mg Br Br Mg Br Br Mg Br Br Mg Br Br Mg Br Br Mg Br Br Mg Br Br Mg Br Se W Se Se W Se Se W Se Se W Se Se W Se Se W Se Se W Se Se W Se Se W Se Se W Se Se W Se Se W Se Se W Se Se W Se Se W Se Se W Se", "substrate_atoms": 27, "positions_from_the_learned_potential_A": [[-1.91, 1.1, 6.93], [-3.82, 0.0, 8.43], [-3.82, 2.21, 9.92], [-1.91, 1.1, 13.18], [-3.82, -0.0, 14.68], [-3.82, 2.21, 16.18], [-1.91, 1.11, 19.4], [-3.82, 0.0, 20.87], [-3.83, 2.2, 22.39], [-3.82, 4.42, 6.93], [-5.74, -3.31, 8.43], [-5.73, -1.1, 9.92], [-3.82, -2.21, 13.18], [0.0, 0.0, 14.68], [-0.0, 2.21, 16.18], [-3.82, 4.41, 19.4], [-0.01, 0.0, 20.88], [-5.73, -1.1, 22.38], [-5.73, 1.1, 6.93], [-1.91, 3.31, 8.43], [-1.91, 5.52, 9.92], [-0.0, 4.42, 13.18], [-1.91, 3.31, 14.68], [-1.91, 5.52, 16.18], [-0.0, 4.42, 19.4], [-1.91, 3.32, 20.88], [-1.92, -1.1, 22.4], [-2.43, 1.6, 49.07], [-3.39, 3.26, 47.41], [-2.43, 1.6, 45.76], [-3.39, 3.26, 42.44], [-2.43, 1.6, 40.78], [-3.39, 3.26, 39.12], [-2.43, 1.6, 35.88], [-3.39, 3.26, 34.22], [-2.43, 1.6, 32.56], [-3.38, 3.26, 29.24], [-2.43, 1.6, 27.59], [-3.37, 3.26, 25.92], [-2.43, 4.91, 49.07], [-3.39, -0.05, 47.41], [-2.43, 4.91, 45.76], [-3.39, -0.05, 42.44], [-2.43, 4.91, 40.78], [-3.39, -0.05, 39.12], [-2.43, 4.92, 35.88], [-3.39, -0.05, 34.22], [-2.43, 4.92, 32.56], [-3.38, -0.06, 29.24], [-2.42, 4.91, 27.58], [-3.38, -0.06, 25.92], [-5.3, -0.05, 49.07], [-0.52, 4.91, 47.41], [-5.3, -0.05, 45.76], [-0.52, 4.91, 42.44], [-5.3, -0.05, 40.78], [-0.52, 4.91, 39.12], [-5.3, -0.05, 35.88], [-0.52, 4.91, 34.22], [-5.3, -0.05, 32.56], [-0.51, 4.91, 29.24], [-5.29, -0.06, 27.58], [-0.5, 4.91, 25.92], [-5.3, 3.26, 49.07], [-0.52, 1.6, 47.41], [-5.3, 3.26, 45.76], [-0.52, 1.6, 42.44], [-5.3, 3.26, 40.78], [-0.52, 1.6, 39.12], [-5.3, 3.26, 35.88], [-0.52, 1.6, 34.22], [-5.3, 3.26, 32.56], [-0.51, 1.6, 29.24], [-5.29, 3.25, 27.59], [-0.51, 1.59, 25.93]], "relaxed_positions_A": [[-1.91, 1.1, 6.93], [-3.82, 0.0, 8.43], [-3.82, 2.21, 9.92], [-1.91, 1.1, 13.18], [-3.82, 0.0, 14.68], [-3.82, 2.21, 16.18], [-1.91, 1.11, 19.4], [-3.82, 0.0, 20.89], [-3.83, 2.2, 22.39], [-3.82, 4.42, 6.93], [-5.74, -3.31, 8.43], [-5.73, -1.1, 9.92], [-3.82, -2.21, 13.18], [0.0, 0.0, 14.68], [0.0, 2.21, 16.18], [-3.82, 4.41, 19.4], [-0.0, 0.0, 20.9], [-5.73, -1.09, 22.38], [-5.73, 1.1, 6.93], [-1.91, 3.31, 8.43], [-1.91, 5.52, 9.92], [0.0, 4.42, 13.18], [-1.91, 3.31, 14.68], [-1.91, 5.52, 16.18], [-0.0, 4.42, 19.39], [-1.91, 3.32, 20.9], [-1.92, -1.1, 22.4], [-2.42, 1.6, 49.01], [-3.38, 3.25, 47.35], [-2.42, 1.6, 45.69], [-3.38, 3.25, 42.37], [-2.42, 1.6, 40.71], [-3.38, 3.25, 39.05], [-2.42, 1.6, 35.82], [-3.38, 3.25, 34.15], [-2.42, 1.6, 32.49], [-3.38, 3.26, 29.26], [-2.43, 1.6, 27.6], [-3.38, 3.26, 25.94], [-2.42, 4.91, 49.01], [-3.38, -0.06, 47.35], [-2.42, 4.91, 45.69], [-3.38, -0.06, 42.37], [-2.42, 4.91, 40.71], [-3.38, -0.06, 39.05], [-2.42, 4.91, 35.82], [-3.38, -0.06, 34.15], [-2.42, 4.91, 32.49], [-3.38, -0.06, 29.26], [-2.42, 4.91, 27.59], [-3.38, -0.06, 25.93], [-5.29, -0.06, 49.01], [-0.51, 4.91, 47.35], [-5.29, -0.06, 45.69], [-0.51, 4.91, 42.37], [-5.29, -0.06, 40.71], [-0.51, 4.91, 39.05], [-5.29, -0.06, 35.82], [-0.51, 4.91, 34.15], [-5.29, -0.06, 32.49], [-0.51, 4.91, 29.26], [-5.29, -0.06, 27.59], [-0.51, 4.91, 25.93], [-5.29, 3.25, 49.01], [-0.51, 1.6, 47.35], [-5.29, 3.25, 45.69], [-0.51, 1.6, 42.37], [-5.29, 3.25, 40.71], [-0.51, 1.6, 39.05], [-5.29, 3.25, 35.82], [-0.51, 1.6, 34.15], [-5.29, 3.25, 32.49], [-0.51, 1.6, 29.26], [-5.29, 3.25, 27.6], [-0.52, 1.59, 25.94]], "largest_force_eV_per_A": 0.012}, "run_times": ["structure search with the learned potential PET-MAD and D3 (75 atoms): 81 s on 16 vCPUs (Intel Xeon).", "r²SCAN+rVV10 potentials and edges of a bulk crystal in our DFT code, 2 runs (3 to 6 atoms): 4 to 6 s each on 16 vCPUs (AMD EPYC).", "HSE06 band edges of a bulk crystal in our DFT code, 2 runs (3 to 6 atoms): 5 to 15 s each on 16 vCPUs (AMD EPYC).", "r²SCAN+rVV10 relaxation of a slab in our DFT code, 3 runs (27 to 75 atoms): 19 to 229 s each on 16 vCPUs (AMD EPYC).", "r²SCAN+rVV10 single point of a slab in our DFT code, 3 runs (27 to 75 atoms): 17 to 126 s each on 16 vCPUs (AMD EPYC, Intel Xeon)."]}